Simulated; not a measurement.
{"property": "local vibrational modes of a defect", "host": "silicon", "formula": "Si", "defect": "a vacancy of Si paired with an interstitial F", "symbol": "v_Si–F_i", "charge": "+1", "space_group_of_the_host": "Fd-3m", "series": ["Local modes of an interstitial F paired with another defect, in silicon", "Local modes of v_Si–F_i in silicon, by charge", "Local modes of v_Si–F_i(+1) across hosts"], "method": "Every value is calculated by DFT, and not measured, in the plane-wave PAW program VASP 6.6.1, and is in the meta-GGA r²SCAN unless it's under another method's name. The cell has 216 sites, on the lattice of r²SCAN in our DFT code, with one mean-value k-point, a cutoff of 500 eV and the PAW files F_GW_new and Si. Its charge has a uniform background, and its forces no correction for that. Each run began with a rough one in PBEsol, from neutral atoms, whose mismatch in charge can set off a BRMIX warning there. The form and spin that it starts from were the lowest at this charge in HSE06, in a search of many sites, shapes and spins in our DFT code, on an earlier build, in which this charge is stable for some Fermi levels. That leaves out states whose carrier spreads into the host's bands. Such a search misses a lower form in about 4% of cases. r²SCAN relaxed that start, and moved the light atom (F#1) by ±0.02 Å along three axes. The other force constants began as the perfect supercell's in r²SCAN, with guessed springs for new bonds. Those that a local mode needs were then calculated, by further moves along it, until at least 95% of it lay along calculated moves. That analysis is by our own code. To compare methods, r²SCAN, the screened hybrid HSE06 and the GGAs PBEsol and RPBE were each set to relax the defect in a cell of 64 sites with one k-point, and to move it there along the highest of those modes, up to three (only the highest of a degenerate set), allowing for a small change in their shape. All keep that one lattice. Each method's own would change its values. There is no dispersion term, spin–orbit coupling, temperature or zero-point expansion of the lattice.", "lab_check": "For modes of heavier atoms, r²SCAN passed a check against 45 measured lines in semiconductors, with none in an oxide. It found no mode for one. Its harmonic values of the rest were 2.0% off on average and 9% at worst, and its changes between defects in one host were 8% off, with the right sign in 269 of the 270 that were over 3%. HSE06 was about 2% off, and PBEsol and RPBE 3 to 4% too low. Over both H and heavier atoms, 45 isotope shifts were 4.6% off. Most of the measured lines were read in abstracts, reviews and tables, and no mode in a gap of the host's bands was among them.", "known_error": "In four defects in silicon, a 2×2×2 k-mesh changed the local modes in this cell by at most 1.3%. But it changed the two of H beside Pt by 6% and 25%, and H beside Ag didn't converge on it, so a defect with a deep level and a soft bond can be much further off. Harder PAW files at 950 eV changed 115 defects' modes by 0.5% on average and 7% at most. Moving every atom changed three defects' by at most 0.2%. A mode near a band's edge can count as local in one cell and not in another, and one can be missed if it's weakly localised, above all in a gap, or if it lies mostly on a displaced neighbour. Under 1,000 cm⁻¹ HSE06's values, which come from its forces, are now and then rough. ", "definitions": "A local mode here lies outside the perfect crystal's phonon bands (over 1% above their top, or in a gap and 2.5% clear of them), and has at least 30% of its kinetic energy on the light atoms and their neighbours. The defect's other atoms may have modes of their own, which are given apart, and only where they were calculated and lie over 2% above the bands. The point group is that of the atoms within about 3 Å of the defect, to 0.05 Å. Modes that it makes degenerate are given as one, at their mean, since the cell's shape and its k-points can split them, and can lower the point group too. Wavenumbers are harmonic unless they're called anharmonic, and are for each element's commonest isotope. Whether a mode shows in infrared absorption or Raman scattering isn't calculated. A light atom's force constants and own wavenumbers are with every other atom held, along its three principal axes, and aren't lines of a spectrum. Its quartiles are those of the wavenumbers among which its kinetic energy along that axis is shared once all atoms move. Inside the host's bands these are rough, since they rest mostly on the perfect crystal's force constants, and are no sharp lines. A small v is a vacancy.", "notes": ["In the search r²SCAN preferred a somewhat different structure, so in r²SCAN this one may be metastable."], "structure_in_r²SCAN": {"shape": "One F lies 0.99 Å from a 4-fold site of Si, with 1 Si at 1.65 Å.", "point_group": "Cs", "atoms_Å": {"F#1": "0.000 0.000 0.000", "Si#2": "1.066 1.042 0.712"}, "largest_force_left_eV/Å": 0.007}, "electrons_in_r²SCAN": {"net_spin_μB": 0, "least_gap_within_one_spin_at_the_k_point_eV": 0.58, "energies_of_other_net_spins_above_it_unrelaxed_with_64_sites_and_one_k_point_eV": {"2 μB": 0.46}}, "top_of_the_host's_phonon_bands_in_r²SCAN": "519 cm⁻¹, from the force constants of a perfect cell of 216 sites.", "local_modes": [{"r²SCAN_wavenumber_cm⁻¹": 713, "degeneracy": 1, "lies": "37% above the host's phonon bands", "motion": "It mainly stretches Si#2–F#1.", "shares_of_its_kinetic_energy": {"F#1": 0.55, "Si#2": 0.45}, "moves_for_a_longest_of_1": {"F#1": "-0.64 -0.62 -0.45", "Si#2": "0.49 0.47 0.31"}, "changes_of_bonds_with_those_moves": {"F#1–Si#2": 1.74}, "direction_of_F#1's_move": "8° from a ⟨111⟩ direction", "isotopes_in_r²SCAN": [{"change": "³⁰Si in place of ²⁸Si at Si#2", "wavenumber_cm⁻¹": 703, "shift_cm⁻¹": -10.6}], "by_method_with_64_sites_and_one_k_point_cm⁻¹": {"r²SCAN": 704, "HSE06": 712, "PBEsol": 652, "RPBE": 643}, "methods'_range_as_%_of_their_mean": 10.2}], "light_atoms_in_r²SCAN": [{"atom": "F#1", "neighbours_Å": {"Si#2": 1.652}, "principal_axes": [{"axis": "-0.63 -0.62 -0.47", "force_constant_eV/Å²": 21.1, "own_wavenumber_cm⁻¹": 549, "quartiles_cm⁻¹": [190, 710, 710]}, {"axis": "-0.72 0.69 0.05", "force_constant_eV/Å²": 1.54, "own_wavenumber_cm⁻¹": 148, "quartiles_cm⁻¹": [80, 100, 180]}, {"axis": "-0.29 -0.37 0.88", "force_constant_eV/Å²": 1.45, "own_wavenumber_cm⁻¹": 144, "quartiles_cm⁻¹": [80, 80, 170]}]}], "bonds_by_method_with_64_sites_and_one_k_point_Å": {"F#1–Si#2": {"r²SCAN": 1.657, "HSE06": 1.653, "PBEsol": 1.679, "RPBE": 1.688}}, "host_crystal": {"primitive_cell_Å": ["0.0000 2.7221 -2.7221", "-2.7221 -2.7221 0.0000", "0.0000 2.7221 2.7221"], "supercell_matrices": {"216 sites": [[-3, -6, -3], [-3, 0, 3], [-3, 0, -3]], "64 sites": [[-2, -4, -2], [-2, 0, 2], [-2, 0, -2]]}}, "run_times": ["r²SCAN relaxation, force constants and local modes, in VASP, in the main cell (216 atoms): 6,291 s on 32 vCPUs (Intel Xeon).", "r²SCAN relaxation and displacements, in VASP, in the small cell (64 atoms): 453 s on 16 vCPUs (AMD EPYC).", "HSE06 relaxation and displacements, in VASP, in the small cell (64 atoms): 792 s on 16 vCPUs (Intel Xeon).", "PBEsol relaxation and displacements, in VASP, in the small cell (64 atoms): 171 s on 16 vCPUs (Intel Xeon).", "RPBE relaxation and displacements, in VASP, in the small cell (64 atoms): 160 s on 16 vCPUs (AMD EPYC).", "r²SCAN single point at another spin, in VASP, in the small cell (64 atoms): 133 s on 16 vCPUs (AMD EPYC)."]}